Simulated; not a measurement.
{"material": "C2/m Ni₃Sn₄(001) on R-3m CuAlO₂(01-12)", "family": "metals on semiconductors and insulators", "design": {"substrate": "CuAlO2", "film": "Ni3Sn4", "fit": 1}, "method": "One abrupt interface between two stoichiometric slabs in vacuum, at 0 K, with the film strained to the substrate. Indices are on the axes of each space group's standard setting. Each crystal was relaxed beforehand in r²SCAN+rVV10 in VASP. The learned potential PET-MAD ranked its faces and endings, and with D3 chose the arrangement, and but for magnetic metals and some other magnets set the film's thinning and inner displacements and each slab's far face, which DFT holds as they are. r²SCAN+rVV10 in our DFT code (PAW, 480 eV, dipole correction) relaxed up to 6 Å on each side of the interface, and the same atoms of each slab alone, for up to three pairs of endings. The values are those of the pair with the highest work of separation less the cost of its two cuts, which is the potential's less what the bare slabs gain in DFT. Band edges are those of the unstrained bulk crystals in HSE06, plus any spin–orbit shift from r²SCAN in VASP, lined up by the atoms' potentials in each slab's middle, and followed to the interface along any field there.", "check_against_measurements": {"summary": "The barriers were compared with published measurements on 249 pairs, whatever face was measured and with a pair's two barriers related by its measured gap, and were 0.45 eV off for electrons and 0.53 for holes (root mean square), with the largest misses on wide gaps. Their differences between two substrates under one metal beat predicting none, though for electrons only narrowly without the gaps of over 5 eV, but those between two metals on one substrate didn't: they were 0.44 eV off against 0.38, though 70% of those measured at 0.2 eV or more had the right sign. The works were compared with those of 62 pairs, mostly from liquid drops on ceramics or glass and then raised by 28% (the median by which the solid metals' calculated surface energies exceed their liquids' measured surface tensions), and were 0.76 J/m² too high on average, most of all on nitrides, SiC and diamond, and their differences were worse than predicting none (1.04 against 0.54 J/m²). The dipole is unchecked. Where two metals' barriers were calculated to differ by 0.65 eV or more, the measured difference was typically a third of that, so a ranking of metals is the calculation's, and may not hold in real contacts. The 25 electron barriers that were calculated at 0.6 eV or less, with 1.5 eV or more for holes, were 0.5 eV too low on average. About a fifth of the library was added after this comparison: most of its magnets, ordered alloys and semimetals, every crystal of over 24 atoms, and those with Pr, Nd or a noble gas. Eleven electron barriers with those metals, seven of them Cr's, were then 0.77 eV off, or 0.43 without Cr on BN, which was 2.2 eV too low. Three more were stopped unfinished.", "properties": {"electron barrier": {"bar": "missed, with an error in a change of substrate of 0.63 eV, against a bar of 0.40 and 1.31 for predicting no change", "least_change_taken_as_resolved": "0.65 eV"}, "hole barrier": {"bar": "missed, with an error in a change of substrate of 0.80 eV, against a bar of 0.40 and 1.71 for predicting no change", "least_change_taken_as_resolved": "0.8 eV"}}, "failed": {"a barrier's change between two metals on one substrate": "an error of 0.44 eV, against a bar of 0.40 and 0.38 for predicting no change", "work of separation": "an error in a change of 1.04 J/m², against a bar of 0.45 and 0.54 for predicting no change"}}, "known_limit": "Against measurements of liquid metals on crystals with a gap, this method's works of separation did worse than predicting no change. They are those of ideal, clean faces, and can be many times the measured ones, above all on diamond, SiC and nitrides. Our DFT code often warns that a k-mesh, which is shifted off Γ, lacks the crystal's symmetry. For 107 bulk crystals with that warning, the HSE06 gaps were within 0.1 eV of VASP's. Its effect on the slabs is untested.", "warnings": ["Nothing tests how far the two crystals would react in time, or whether this interface could be grown. Other faces, endings or oxygen contents can give very different values."], "substrate": {"formula": "CuAlO2", "space_group": "R-3m", "lattice_lengths_A": [2.834, 2.834, 16.945], "face": "(01-12)", "cells_in_the_ending": 1, "outer_planes_before_relaxing": "O, CuAl at 0.5 Å, O at 1.0 Å, O at 2.4 Å", "on_the_relaxed_bare_face": "each element's outermost atom lies at a depth of 0.0 Å for O, 0.5 Å for Cu and 0.6 Å for Al", "hse06_gap_eV": 3.5, "r2scan_rvv10_gap_without_spin_orbit_coupling_eV": 2.24, "spin_orbit_coupling_included": true, "bare_ionisation_energy_eV": 5.93, "bare_electron_affinity_eV": 2.43}, "film": {"formula": "Ni3Sn4", "space_group": "C2/m", "lattice_lengths_A": [12.135, 4.041, 5.201], "face": "(001)", "cells_in_the_ending": 1, "outer_planes_before_relaxing": "NiSn, Sn at 0.7 Å, Ni at 1.7 Å, Sn at 2.6 Å", "on_the_relaxed_bare_face": "each element's outermost atom lies at a depth of 0.0 Å for Sn and 0.1 Å for Ni", "note": "The lattice lengths are the unstrained crystal's, and the bare levels the strained film's.", "bare_work_function_eV": 4.4}, "fit": "2 cells of Ni₃Sn₄(001) on 3 of CuAlO₂(01-12), with [1-10] along [20-2-1], in 50.0 Å² and 138 atoms; the film is strained by +2.9% and −0.9% in the plane and −0.6% along its normal", "values": {"electron_barrier_eV": 1.21, "hole_barrier_eV": 2.29, "work_of_separation_J_per_m2": 0.89, "shortest_distance_across_A": 2.09, "interface_dipole_eV": 0.76}, "standard_errors": {}, "definitions": {"electron_barrier_eV": "The substrate's conduction edge less the Fermi level.", "hole_barrier_eV": "The Fermi level less the substrate's valence edge.", "work_of_separation_J_per_m2": "The energy to part the interface into two relaxed slabs, with the film still strained.", "shortest_distance_across_A": "The shortest distance between an atom of the substrate and one of the film.", "interface_dipole_eV": "How far joining raises the film's levels against the substrate's, from where a common vacuum level puts them."}, "search": ["the learned potential PET-MAD, with D3's dispersion, relaxed 32 placings, and has a work of separation of 0.94 J/m² for this one", "CuAlO₂ ends, before relaxing and in one cell of its face, in O, CuAl at 0.5 Å, O at 1.0 Å, O at 2.4 Å", "Ni₃Sn₄ ends, before relaxing and in one cell of its face, in NiSn, Sn at 0.7 Å, Ni at 1.7 Å, Sn at 2.6 Å"], "other_endings": [], "bonding": "shortest distance across 2.09 Å (Ni–O, the film's atom first); contacts within 1.17 times their covalent radii and 0.7 Å of both atoms' shortest: Ni–O 2.0 per nm² at 2.09 Å, Sn–O 2.0 per nm² at 2.30 Å, Ni–Cu 2.0 per nm² at 2.67 Å, Sn–Cu 4.0 per nm² at 2.90–3.04 Å", "structure": {"cell_A": [[2.834, 5.881, 0.0], [-5.669, 5.881, 0.0], [0.0, 0.0, 46.08]], "symbols": "O Cu Al O O Cu Al O O Cu Al O O Cu Al O O Cu Al O O Cu Al O O Cu Al O O Cu Al O O Cu Al O O Cu Al O O Cu Al O O Cu Al O O Cu Al O O Cu Al O O Cu Al O O Cu Al O O Cu Al O O Cu Al O O Cu Al O O Cu Al O O Cu Al O O Cu Al O O Cu Al O O Cu Al O Ni Sn Sn Ni Sn Sn Ni Ni Sn Sn Ni Sn Sn Ni Ni Sn Sn Ni Sn Sn Ni Ni Sn Sn Ni Sn Sn Ni Ni Sn Sn Ni Sn Sn Ni Ni Sn Sn Ni Sn Sn Ni", "substrate_atoms": 96, "positions_from_the_learned_potential_A": [[-1.42, 8.7, 6.73], [-1.42, 6.91, 7.22], [-2.83, 9.67, 7.29], [-4.25, 5.09, 7.64], [-2.84, 9.42, 9.13], [-2.83, 7.63, 9.6], [-4.25, 4.71, 9.57], [-2.83, 11.73, 10.08], [-1.42, 10.14, 11.43], [-1.42, 8.35, 11.93], [-2.83, 11.29, 11.93], [-1.42, 6.56, 12.45], [-2.83, 10.82, 13.77], [-2.83, 9.03, 14.29], [-1.42, 6.09, 14.29], [-2.83, 7.24, 14.81], [-4.25, 5.62, 16.13], [-1.42, 9.71, 16.65], [-2.83, 6.77, 16.65], [-1.42, 7.92, 17.17], [-2.83, 6.3, 18.49], [-2.83, 10.4, 19.01], [-1.42, 7.45, 19.01], [-2.83, 8.6, 19.54], [-1.42, 7.0, 20.88], [-4.25, 5.22, 21.35], [-2.83, 8.14, 21.36], [-1.42, 9.32, 21.86], [-2.83, 7.74, 23.31], [-2.84, 5.95, 23.86], [-1.41, 8.96, 23.65], [-2.84, 9.97, 24.28], [-4.25, 8.7, 6.73], [-4.25, 6.91, 7.22], [-0.0, 3.79, 7.29], [1.42, 5.09, 7.64], [-0.0, 3.54, 9.13], [0.0, 1.75, 9.6], [1.42, 4.71, 9.57], [-0.0, 5.85, 10.08], [1.42, 4.25, 11.43], [-4.25, 8.35, 11.93], [-0.0, 5.41, 11.93], [-4.25, 6.56, 12.45], [0.0, 4.94, 13.77], [0.0, 3.15, 14.29], [-4.25, 6.09, 14.29], [-0.0, 1.36, 14.81], [1.42, 5.62, 16.13], [1.42, 3.83, 16.65], [0.0, 0.89, 16.65], [-4.25, 7.92, 17.17], [0.0, 0.42, 18.49], [-0.0, 4.51, 19.01], [-4.25, 7.45, 19.01], [0.0, 2.72, 19.54], [-4.25, 7.0, 20.88], [1.42, 5.22, 21.35], [-0.0, 2.27, 21.36], [1.43, 3.43, 21.86], [-0.0, 1.86, 23.28], [-0.01, 0.08, 23.87], [1.4, 3.08, 23.67], [0.02, 4.14, 24.21], [-1.42, 2.82, 6.73], [1.42, 6.91, 7.22], [-2.83, 3.79, 7.29], [-1.42, 5.09, 7.64], [-2.84, 3.54, 9.13], [0.0, 7.63, 9.6], [-1.42, 4.71, 9.57], [-2.83, 5.85, 10.08], [-1.42, 4.25, 11.43], [-1.42, 2.47, 11.93], [-2.83, 5.41, 11.93], [1.42, 6.56, 12.45], [-2.83, 4.94, 13.77], [-2.83, 3.15, 14.29], [1.42, 6.09, 14.29], [0.0, 7.24, 14.81], [-1.42, 5.62, 16.13], [-1.42, 3.83, 16.65], [0.0, 6.77, 16.65], [-1.42, 2.04, 17.17], [-0.0, 6.3, 18.49], [-2.83, 4.51, 19.01], [-1.42, 1.57, 19.01], [-0.0, 8.61, 19.54], [1.42, 7.0, 20.88], [-1.41, 5.22, 21.35], [0.0, 8.15, 21.36], [-1.42, 3.43, 21.86], [0.0, 7.75, 23.26], [0.02, 5.96, 23.83], [-1.4, 3.1, 23.69], [-2.84, 4.11, 24.27], [1.65, 5.77, 39.28], [-1.49, 2.47, 39.35], [-3.74, 9.05, 38.9], [0.35, 1.46, 37.87], [1.54, 5.59, 36.84], [-0.75, 3.27, 36.33], [-3.82, 8.88, 36.16], [0.72, 4.76, 34.54], [0.5, 7.45, 34.42], [1.02, 2.16, 33.8], [2.24, 6.32, 32.86], [0.62, 4.59, 31.92], [-1.69, 2.24, 31.29], [0.93, 2.0, 31.18], [-0.2, 3.75, 29.59], [-3.27, 9.34, 29.46], [0.11, 1.18, 28.86], [1.29, 5.3, 27.89], [-0.26, 3.59, 26.86], [0.3, 7.15, 26.4], [0.02, 1.03, 26.36], [-1.19, 8.71, 39.28], [-4.32, 5.41, 39.35], [-0.9, 6.11, 38.9], [-2.48, 4.4, 37.87], [-1.3, 8.53, 36.84], [-3.58, 6.21, 36.33], [-0.99, 5.94, 36.16], [-2.12, 7.7, 34.54], [-2.33, 10.39, 34.42], [-1.81, 5.1, 33.8], [-0.59, 9.26, 32.86], [-2.21, 7.53, 31.92], [-4.53, 5.18, 31.29], [-1.91, 4.94, 31.18], [-3.03, 6.69, 29.54], [-0.44, 6.44, 29.42], [-2.69, 4.13, 28.8], [-1.52, 8.27, 27.83], [-3.12, 6.61, 26.8], [-2.51, 10.25, 26.53], [-2.81, 3.92, 26.32]], "relaxed_positions_A": [[-1.42, 8.7, 6.73], [-1.42, 6.91, 7.22], [-2.83, 9.67, 7.29], [-4.25, 5.09, 7.64], [-2.84, 9.42, 9.13], [-2.83, 7.63, 9.6], [-4.25, 4.71, 9.57], [-2.83, 11.73, 10.08], [-1.42, 10.14, 11.43], [-1.42, 8.35, 11.93], [-2.83, 11.29, 11.93], [-1.42, 6.56, 12.45], [-2.83, 10.82, 13.77], [-2.83, 9.03, 14.29], [-1.42, 6.09, 14.29], [-2.83, 7.24, 14.81], [-4.25, 5.62, 16.13], [-1.42, 9.71, 16.65], [-2.83, 6.77, 16.65], [-1.42, 7.92, 17.17], [-2.83, 6.3, 18.49], [-2.83, 10.4, 19.01], [-1.42, 7.45, 19.01], [-2.84, 8.61, 19.52], [-1.42, 7.0, 20.86], [-4.26, 5.22, 21.36], [-2.84, 8.14, 21.37], [-1.43, 9.31, 21.85], [-2.83, 7.71, 23.27], [-2.84, 5.91, 23.83], [-1.41, 8.93, 23.65], [-2.84, 9.93, 24.3], [-4.25, 8.7, 6.73], [-4.25, 6.91, 7.22], [-0.0, 3.79, 7.29], [1.42, 5.09, 7.64], [-0.0, 3.54, 9.13], [0.0, 1.75, 9.6], [1.42, 4.71, 9.57], [-0.0, 5.85, 10.08], [1.42, 4.25, 11.43], [-4.25, 8.35, 11.93], [0.0, 5.41, 11.93], [-4.25, 6.56, 12.45], [0.0, 4.94, 13.77], [0.0, 3.15, 14.29], [-4.25, 6.09, 14.29], [0.0, 1.36, 14.81], [1.42, 5.62, 16.13], [1.42, 3.83, 16.65], [0.0, 0.89, 16.65], [-4.25, 7.92, 17.17], [0.0, 0.42, 18.49], [0.0, 4.51, 19.01], [-4.25, 7.45, 19.01], [-0.0, 2.73, 19.52], [-4.25, 7.0, 20.86], [1.42, 5.21, 21.37], [-0.0, 2.26, 21.37], [1.43, 3.42, 21.86], [-0.01, 1.83, 23.24], [-0.02, 0.05, 23.9], [1.39, 3.04, 23.68], [0.0, 4.11, 24.18], [-1.42, 2.82, 6.73], [1.42, 6.91, 7.22], [-2.83, 3.79, 7.29], [-1.42, 5.09, 7.64], [-2.84, 3.54, 9.13], [0.0, 7.63, 9.6], [-1.42, 4.71, 9.57], [-2.83, 5.85, 10.08], [-1.42, 4.25, 11.43], [-1.42, 2.47, 11.93], [-2.83, 5.41, 11.93], [1.42, 6.56, 12.45], [-2.83, 4.94, 13.77], [-2.83, 3.15, 14.29], [1.42, 6.09, 14.29], [0.0, 7.24, 14.81], [-1.42, 5.62, 16.13], [-1.42, 3.83, 16.65], [0.0, 6.77, 16.65], [-1.42, 2.04, 17.17], [0.0, 6.3, 18.49], [-2.83, 4.51, 19.01], [-1.42, 1.57, 19.01], [-0.0, 8.61, 19.52], [1.42, 6.99, 20.86], [-1.42, 5.22, 21.37], [-0.0, 8.14, 21.36], [-1.42, 3.43, 21.84], [-0.01, 7.72, 23.22], [0.01, 5.92, 23.8], [-1.41, 3.07, 23.68], [-2.85, 4.08, 24.24], [1.68, 5.79, 39.28], [-1.46, 2.5, 39.35], [-3.71, 9.07, 38.91], [0.38, 1.48, 37.87], [1.57, 5.62, 36.84], [-0.72, 3.3, 36.33], [-3.79, 8.9, 36.16], [0.75, 4.78, 34.54], [0.54, 7.48, 34.43], [1.05, 2.19, 33.8], [2.27, 6.34, 32.86], [0.65, 4.62, 31.93], [-1.66, 2.27, 31.3], [0.96, 2.02, 31.18], [-0.16, 3.8, 29.59], [-3.23, 9.37, 29.47], [0.14, 1.2, 28.86], [1.32, 5.33, 27.91], [-0.23, 3.62, 26.88], [0.34, 7.17, 26.39], [0.05, 1.06, 26.36], [-1.16, 8.73, 39.28], [-4.29, 5.44, 39.35], [-0.87, 6.13, 38.91], [-2.45, 4.42, 37.87], [-1.26, 8.56, 36.84], [-3.55, 6.24, 36.33], [-0.96, 5.96, 36.16], [-2.08, 7.73, 34.54], [-2.3, 10.42, 34.43], [-1.78, 5.13, 33.8], [-0.56, 9.28, 32.86], [-2.18, 7.56, 31.93], [-4.5, 5.21, 31.3], [-1.88, 4.96, 31.18], [-3.0, 6.72, 29.5], [-0.4, 6.48, 29.42], [-2.66, 4.14, 28.8], [-1.49, 8.28, 27.84], [-3.08, 6.61, 26.78], [-2.48, 10.28, 26.55], [-2.8, 3.93, 26.33]], "largest_force_eV_per_A": 0.037}, "run_times": ["structure search with the learned potential PET-MAD and D3 (138 atoms): 231 s on 16 vCPUs (AMD EPYC).", "r²SCAN+rVV10 potentials and edges of a bulk crystal in our DFT code (4 atoms): 5 s on 16 vCPUs (AMD EPYC).", "HSE06 band edges of a bulk crystal in our DFT code (4 atoms): 6 s on 16 vCPUs (AMD EPYC).", "r²SCAN+rVV10 relaxation of a slab in our DFT code, 3 runs (42 to 138 atoms): 85 to 636 s each on 16 vCPUs (Intel Xeon).", "r²SCAN+rVV10 single point of a slab in our DFT code, 3 runs (42 to 138 atoms): 87 to 344 s each on 16 vCPUs (Intel Xeon)."]}